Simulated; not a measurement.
{"material": "Pm-3m FeNi₃(100) on P2/c InNbO₄(010)", "family": "metals on semiconductors and insulators", "design": {"substrate": "InNbO4", "film": "FeNi3", "fit": 1}, "method": "One abrupt interface between two stoichiometric slabs in vacuum, at 0 K, with the film strained to the substrate. Indices are on the axes of each space group's standard setting. Each crystal was relaxed beforehand in r²SCAN+rVV10 in VASP. The learned potential PET-MAD ranked its faces and endings, and with D3 chose the arrangement, and but for magnetic metals and some other magnets set the film's thinning and inner displacements and each slab's far face, which DFT holds as they are. r²SCAN+rVV10 in our DFT code (PAW, 480 eV, dipole correction) relaxed up to 6 Å on each side of the interface, and the same atoms of each slab alone, for up to three pairs of endings. The values are those of the pair with the highest work of separation less the cost of its two cuts, which is the potential's less what the bare slabs gain in DFT. Band edges are those of the unstrained bulk crystals in HSE06, plus any spin–orbit shift from r²SCAN in VASP, lined up by the atoms' potentials in each slab's middle, and followed to the interface along any field there.", "check_against_measurements": {"summary": "The barriers were compared with published measurements on 249 pairs, whatever face was measured and with a pair's two barriers related by its measured gap, and were 0.45 eV off for electrons and 0.53 for holes (root mean square), with the largest misses on wide gaps. Their differences between two substrates under one metal beat predicting none, though for electrons only narrowly without the gaps of over 5 eV, but those between two metals on one substrate didn't: they were 0.44 eV off against 0.38, though 70% of those measured at 0.2 eV or more had the right sign. The works were compared with those of 62 pairs, mostly from liquid drops on ceramics or glass and then raised by 28% (the median by which the solid metals' calculated surface energies exceed their liquids' measured surface tensions), and were 0.76 J/m² too high on average, most of all on nitrides, SiC and diamond, and their differences were worse than predicting none (1.04 against 0.54 J/m²). The dipole is unchecked. Where two metals' barriers were calculated to differ by 0.65 eV or more, the measured difference was typically a third of that, so a ranking of metals is the calculation's, and may not hold in real contacts. The 25 electron barriers that were calculated at 0.6 eV or less, with 1.5 eV or more for holes, were 0.5 eV too low on average. About a fifth of the library was added after this comparison: most of its magnets, ordered alloys and semimetals, every crystal of over 24 atoms, and those with Pr, Nd or a noble gas. Eleven electron barriers with those metals, seven of them Cr's, were then 0.77 eV off, or 0.43 without Cr on BN, which was 2.2 eV too low. Three more were stopped unfinished.", "properties": {"electron barrier": {"bar": "missed, with an error in a change of substrate of 0.63 eV, against a bar of 0.40 and 1.31 for predicting no change", "least_change_taken_as_resolved": "0.65 eV"}, "hole barrier": {"bar": "missed, with an error in a change of substrate of 0.80 eV, against a bar of 0.40 and 1.71 for predicting no change", "least_change_taken_as_resolved": "0.8 eV"}}, "failed": {"a barrier's change between two metals on one substrate": "an error of 0.44 eV, against a bar of 0.40 and 0.38 for predicting no change", "work of separation": "an error in a change of 1.04 J/m², against a bar of 0.45 and 0.54 for predicting no change"}}, "known_limit": "Against measurements of liquid metals on crystals with a gap, this method's works of separation did worse than predicting no change. They are those of ideal, clean faces, and can be many times the measured ones, above all on diamond, SiC and nitrides.", "warnings": ["Nothing tests how far the two crystals would react in time, or whether this interface could be grown. Other faces, endings or oxygen contents can give very different values."], "substrate": {"formula": "InNbO4", "space_group": "P2/c", "lattice_lengths_A": [4.849, 5.783, 5.146], "face": "(010)", "cells_in_the_ending": 1, "outer_planes_before_relaxing": "O₂, In at 0.4 Å, Nb at 1.2 Å, O₂ at 1.6 Å", "on_the_relaxed_bare_face": "each element's outermost atom lies at a depth of 0.0 Å for O, 0.6 Å for In and 1.1 Å for Nb", "hse06_gap_eV": 4.87, "r2scan_rvv10_gap_without_spin_orbit_coupling_eV": 3.82, "spin_orbit_coupling_included": true, "bare_ionisation_energy_eV": 8.0, "bare_electron_affinity_eV": 3.14}, "film": {"formula": "FeNi3", "space_group": "Pm-3m", "lattice_lengths_A": [3.505, 3.505, 3.505], "face": "(100)", "cells_in_the_ending": 1, "outer_planes_before_relaxing": "FeNi, Ni₂ at 1.8 Å", "on_the_relaxed_bare_face": "each element's outermost atom lies at a depth of 0.0 Å for Fe and 0.1 Å for Ni", "note": "The lattice lengths are the unstrained crystal's, and the bare levels the strained film's.", "bare_work_function_eV": 4.83}, "fit": "2 cells of FeNi₃(100) on 1 of InNbO₄(010), with [01-1] along [100], in 25.0 Å² and 80 atoms; the film is strained by +4.0% and −2.3% in the plane and −0.9% along its normal", "values": {"electron_barrier_eV": 1.13, "hole_barrier_eV": 3.74, "work_of_separation_J_per_m2": 2.12, "shortest_distance_across_A": 1.94, "interface_dipole_eV": 0.56}, "standard_errors": {}, "definitions": {"electron_barrier_eV": "The substrate's conduction edge less the Fermi level.", "hole_barrier_eV": "The Fermi level less the substrate's valence edge.", "work_of_separation_J_per_m2": "The energy to part the interface into two relaxed slabs, with the film still strained.", "shortest_distance_across_A": "The shortest distance between an atom of the substrate and one of the film.", "interface_dipole_eV": "How far joining raises the film's levels against the substrate's, from where a common vacuum level puts them."}, "search": ["the learned potential PET-MAD, with D3's dispersion, relaxed 32 placings of 2 pairs of endings, and has a work of separation of 2.70 J/m² for this one", "InNbO₄ ends, before relaxing and in one cell of its face, in O₂, In at 0.4 Å, Nb at 1.2 Å, O₂ at 1.6 Å", "FeNi₃ ends, before relaxing and in one cell of its face, in FeNi, Ni₂ at 1.8 Å", "the potential has no spin, and was given Cr in place of Fe", "in the search, ferromagnetic FeNi₃ kept its bulk's structure throughout"], "other_endings": ["in the same DFT with FeNi₃ ending in Ni₂, FeNi at 1.8 Å, which ranks 0.11 J/m² behind: electron barrier 1.26 eV, hole barrier 3.61 eV, dipole +0.40 eV and work of separation 2.00 J/m², with a bare work function of 4.80 eV for FeNi₃ and Ni–O nearest across (its joined cell's furthest atom, of O, moved 0.36 Å; less sure, for the start of a reaction or of mixing)"], "bonding": "shortest distance across 1.94 Å (Fe–O, the film's atom first); contacts within 1.17 times their covalent radii and 0.7 Å of both atoms' shortest: Fe–O 8.0 per nm² at 1.94–2.02 Å, Ni–O 4.0 per nm² at 2.11 Å, Ni–In 4.0 per nm² at 2.58 Å", "structure": {"cell_A": [[4.849, 0.0, 0.0], [0.092, 5.145, 0.0], [0.0, 0.0, 50.4]], "symbols": "O O In Nb O O O O Nb In O O O O In Nb O O O O Nb In O O O O In Nb O O O O Nb In O O O O In Nb O O O O Nb In O O Ni Ni Fe Ni Ni Ni Fe Ni Ni Ni Fe Ni Ni Ni Fe Ni Ni Ni Fe Ni Ni Ni Fe Ni Ni Ni Fe Ni Ni Ni Fe Ni", "substrate_atoms": 48, "positions_from_the_learned_potential_A": [[1.3, 2.28, 7.34], [3.59, 0.3, 7.34], [4.91, 3.87, 7.92], [2.44, 1.29, 8.43], [1.45, 4.9, 9.0], [3.53, 2.83, 9.0], [3.49, 0.29, 10.14], [1.41, 2.29, 10.14], [2.49, 3.86, 10.62], [0.02, 1.29, 11.37], [3.74, 3.07, 11.78], [1.25, 4.65, 11.78], [1.2, 2.07, 13.12], [3.69, 0.51, 13.12], [4.92, 3.86, 13.49], [2.45, 1.29, 14.3], [1.47, 4.83, 14.74], [3.52, 2.89, 14.74], [3.48, 0.31, 15.92], [1.42, 2.26, 15.92], [2.49, 3.86, 16.36], [4.87, 1.29, 17.17], [3.74, 3.08, 17.54], [1.25, 4.64, 17.54], [1.2, 2.07, 18.9], [3.69, 0.51, 18.9], [4.92, 3.86, 19.27], [2.45, 1.29, 20.08], [1.47, 4.83, 20.53], [3.52, 2.89, 20.53], [3.48, 0.31, 21.7], [1.42, 2.26, 21.7], [2.49, 3.86, 22.15], [4.87, 1.29, 22.95], [3.74, 3.08, 23.33], [1.25, 4.64, 23.33], [1.23, 2.08, 24.66], [3.71, 0.52, 24.71], [4.92, 3.86, 25.01], [2.43, 1.3, 25.85], [1.45, 4.84, 26.29], [3.57, 2.89, 26.36], [3.46, 0.33, 27.51], [1.41, 2.25, 27.4], [2.5, 3.87, 27.85], [0.07, 1.3, 28.71], [3.39, 3.14, 29.37], [1.1, 4.46, 29.05], [2.23, 3.29, 43.06], [4.66, 3.29, 43.06], [1.05, 4.58, 41.33], [1.0, 2.0, 41.33], [2.23, 3.29, 39.59], [4.66, 3.29, 39.59], [1.05, 4.58, 37.85], [1.0, 2.0, 37.85], [2.23, 3.29, 36.12], [4.66, 3.29, 36.12], [1.05, 4.58, 34.38], [1.0, 2.0, 34.38], [2.23, 3.29, 32.64], [4.66, 3.29, 32.64], [1.05, 4.58, 30.91], [1.0, 2.0, 30.91], [4.61, 0.72, 43.06], [2.19, 0.72, 43.06], [3.42, 2.0, 41.33], [3.47, 4.58, 41.33], [4.61, 0.72, 39.59], [2.19, 0.72, 39.59], [3.42, 2.0, 37.85], [3.47, 4.58, 37.85], [4.61, 0.72, 36.12], [2.19, 0.72, 36.12], [3.42, 2.0, 34.38], [3.47, 4.58, 34.38], [4.61, 0.72, 32.64], [2.19, 0.72, 32.64], [3.42, 2.0, 30.91], [3.47, 4.58, 30.91]], "relaxed_positions_A": [[1.3, 2.28, 7.34], [3.59, 0.3, 7.34], [4.91, 3.87, 7.92], [2.44, 1.29, 8.43], [1.45, 4.9, 9.0], [3.53, 2.83, 9.0], [3.49, 0.29, 10.14], [1.41, 2.29, 10.14], [2.49, 3.86, 10.62], [0.02, 1.29, 11.37], [3.74, 3.07, 11.78], [1.25, 4.65, 11.78], [1.2, 2.07, 13.12], [3.69, 0.51, 13.12], [4.92, 3.86, 13.49], [2.45, 1.29, 14.3], [1.47, 4.83, 14.74], [3.52, 2.89, 14.74], [3.48, 0.31, 15.92], [1.42, 2.26, 15.92], [2.49, 3.86, 16.36], [4.87, 1.29, 17.17], [3.74, 3.08, 17.54], [1.25, 4.64, 17.54], [1.2, 2.07, 18.9], [3.69, 0.51, 18.9], [4.92, 3.86, 19.27], [2.45, 1.29, 20.08], [1.47, 4.83, 20.53], [3.52, 2.89, 20.53], [3.48, 0.31, 21.7], [1.42, 2.26, 21.7], [2.49, 3.86, 22.15], [4.87, 1.29, 22.95], [3.74, 3.08, 23.33], [1.25, 4.64, 23.33], [1.24, 2.1, 24.64], [3.72, 0.53, 24.69], [4.92, 3.86, 25.03], [2.44, 1.31, 25.85], [1.49, 4.86, 26.24], [3.58, 2.91, 26.34], [3.48, 0.37, 27.52], [1.43, 2.26, 27.4], [2.52, 3.9, 27.85], [0.1, 1.35, 28.77], [3.41, 3.21, 29.36], [1.1, 4.51, 28.93], [2.21, 3.25, 43.12], [4.64, 3.25, 43.12], [1.02, 4.54, 41.38], [0.98, 1.96, 41.38], [2.21, 3.25, 39.65], [4.64, 3.25, 39.65], [1.02, 4.54, 37.91], [0.98, 1.96, 37.91], [2.21, 3.25, 36.17], [4.64, 3.25, 36.17], [1.02, 4.54, 34.44], [0.98, 1.96, 34.44], [2.21, 3.27, 32.7], [4.63, 3.28, 32.71], [1.05, 4.55, 30.87], [0.95, 1.95, 31.13], [4.59, 0.68, 43.12], [2.17, 0.68, 43.12], [3.4, 1.96, 41.38], [3.45, 4.54, 41.38], [4.59, 0.68, 39.65], [2.17, 0.68, 39.65], [3.4, 1.96, 37.91], [3.45, 4.54, 37.91], [4.59, 0.68, 36.17], [2.17, 0.68, 36.17], [3.4, 1.97, 34.42], [3.44, 4.53, 34.46], [4.58, 0.65, 32.72], [2.17, 0.64, 32.72], [3.35, 1.94, 30.94], [3.47, 4.58, 30.97]], "largest_force_eV_per_A": 0.048}, "run_times": ["structure search with the learned potential PET-MAD and D3 (80 atoms): 241 s on 16 vCPUs (AMD EPYC).", "r²SCAN+rVV10 potentials and edges of a bulk crystal in our DFT code (12 atoms): 7 s on 16 vCPUs (AMD EPYC).", "HSE06 band edges of a bulk crystal in our DFT code (12 atoms): 10 s on 16 vCPUs (AMD EPYC).", "r²SCAN+rVV10 relaxation of a slab in our DFT code, 5 runs (32 to 80 atoms): 57 to 1,114 s each on 16 vCPUs (Intel Xeon).", "r²SCAN+rVV10 single point of a slab in our DFT code, 5 runs (32 to 80 atoms): 89 to 762 s each on 16 vCPUs (Intel Xeon)."]}